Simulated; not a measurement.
{"series": "Wet etching by H₃O⁺ (hydrolysis), with 3 further water molecules: MH₂(OH)–M′H₃", "what_changes": "the elements M and M′", "about": "These values are gathered from the members' own records, and the series may have further members that aren't given here. A pair of members is compared in the methods that have both. The methods disagree on it if two put it in opposite orders, each by more than any stated margin, and it's otherwise too close to tell if one is within that margin. Signs are counted likewise. A percentage is null where the mean size is within the margin. Agreement between methods doesn't show that they're right.", "quantities": [{"quantity": "the free-energy barrier at 25 °C, in kJ/mol, as the largest rise from the separate reactants, their complex or an intermediate", "methods_and_checks": ["Each cluster is a free molecule, whose name gives the bond that breaks after a dash, or as atoms 1 and 2 of its SMILES, and one step's rate isn't a film's etch rate. The functionals' values are def2-TZVPD single points by PySCF 2.15.1, in SMD water unless another continuum is named, on B3LYP-D4's structures, which a learned potential proposed, and with B3LYP-D4's vibrations. Any CCSD(T) is Psi4 1.11's DLPNO, with MP2's correction to the basis limit and ωB97M-V's solvation. The separate reactants are the cluster alone, and the etchant with its waters, each at 1 mol/L but for water, which is pure. Every method's barrier is along the path whose top is the lowest found by ωB97M-V, though it may start from a minimum beside that path, and every method's highest free energy is on that same path, which needn't be the lowest by the other methods. These calculations missed their check against measurements. ωB97M-V's barriers are 13 kJ/mol (17%) off on average for molecules in water, and order 49 of 53 clearly different pairs rightly, but its differences are about as far off as the measured ones are large. Against films' etch rates it's 27 kJ/mol (30%) off for Si, Ge and their compounds, and 44 (54%) too low for metals' oxides. It orders only 24 of 35 clear pairs of films rightly, and wrongly makes nitride faster than silica in dilute HF, and Ge slower than Si in H₂O₂.", "H₃O⁺ has to stay beside the bond, and one of its own few waters attacks, so its barrier is probably higher than in a bath. ", "Water's own path also runs in such a bath, so a barrier above water's doesn't mean that this etchant slows the step."], "members": [{"member": "SiH₂(OH)–SiH₃", "note": "Direct.", "PBE0-D3(BJ)": 150.7, "r²SCAN-D4": 148.8, "LC-ωPBE-D3(BJ)": 168.4, "CCSD(T)": 163.3, "ωB97M-V in C-PCM": 170.6}, {"member": "SiH₂(OH)–GeH₃", "note": "Direct.", "PBE0-D3(BJ)": 130.6, "r²SCAN-D4": 126.3, "LC-ωPBE-D3(BJ)": 149.2, "CCSD(T)": 140.4, "ωB97M-V in C-PCM": 148.0}, {"member": "GeH₂(OH)–SiH₃", "note": "Direct.", "ωB97M-V": 200.6, "PBE0-D3(BJ)": 191.3, "r²SCAN-D4": 181.0, "LC-ωPBE-D3(BJ)": 209.5, "CCSD(T)": 216.5, "ωB97M-V in C-PCM": 213.0}, {"member": "GeH₂(OH)–GeH₃", "note": "Direct.", "ωB97M-V": 180.8, "PBE0-D3(BJ)": 177.7, "r²SCAN-D4": 173.4, "LC-ωPBE-D3(BJ)": 194.6, "ωB97M-V in C-PCM": 199.1}]}, {"quantity": "the path's highest free energy above the separate reactants at 25 °C, in kJ/mol", "methods_and_checks": ["Each cluster is a free molecule, whose name gives the bond that breaks after a dash, or as atoms 1 and 2 of its SMILES, and one step's rate isn't a film's etch rate. The functionals' values are def2-TZVPD single points by PySCF 2.15.1, in SMD water unless another continuum is named, on B3LYP-D4's structures, which a learned potential proposed, and with B3LYP-D4's vibrations. Any CCSD(T) is Psi4 1.11's DLPNO, with MP2's correction to the basis limit and ωB97M-V's solvation. The separate reactants are the cluster alone, and the etchant with its waters, each at 1 mol/L but for water, which is pure. Every method's barrier is along the path whose top is the lowest found by ωB97M-V, though it may start from a minimum beside that path, and every method's highest free energy is on that same path, which needn't be the lowest by the other methods. These calculations missed their check against measurements. ωB97M-V's barriers are 13 kJ/mol (17%) off on average for molecules in water, and order 49 of 53 clearly different pairs rightly, but its differences are about as far off as the measured ones are large. Against films' etch rates it's 27 kJ/mol (30%) off for Si, Ge and their compounds, and 44 (54%) too low for metals' oxides. It orders only 24 of 35 clear pairs of films rightly, and wrongly makes nitride faster than silica in dilute HF, and Ge slower than Si in H₂O₂.", "H₃O⁺ has to stay beside the bond, and one of its own few waters attacks, so its barrier is probably higher than in a bath. ", "Water's own path also runs in such a bath, so a barrier above water's doesn't mean that this etchant slows the step."], "members": [{"member": "SiH₂(OH)–SiH₃", "PBE0-D3(BJ)": 150.7, "r²SCAN-D4": 148.8, "LC-ωPBE-D3(BJ)": 168.4, "CCSD(T)": 163.3, "ωB97M-V in C-PCM": 170.6}, {"member": "SiH₂(OH)–GeH₃", "PBE0-D3(BJ)": 130.6, "r²SCAN-D4": 126.3, "LC-ωPBE-D3(BJ)": 149.2, "CCSD(T)": 140.4, "ωB97M-V in C-PCM": 148.0}, {"member": "GeH₂(OH)–SiH₃", "ωB97M-V": 200.6, "PBE0-D3(BJ)": 191.3, "r²SCAN-D4": 181.0, "LC-ωPBE-D3(BJ)": 209.5, "CCSD(T)": 216.5, "ωB97M-V in C-PCM": 213.0}, {"member": "GeH₂(OH)–GeH₃", "ωB97M-V": 180.8, "PBE0-D3(BJ)": 177.7, "r²SCAN-D4": 173.4, "LC-ωPBE-D3(BJ)": 194.6, "ωB97M-V in C-PCM": 199.1}]}]}